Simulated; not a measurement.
{"formula": "LiCmTe2", "space_group": "R-3m", "property": "altermagnetism and spin splitting", "method": {"name": "r²SCAN+rVV10", "program": "dft", "known_error": "Its classing of a given order agreed with a second analysis for all 137 antiferromagnets in our tests, so it is as sure as the calculated order and structure."}, "notes": ["These values belong to the calculated collinear order, which may well not be the real one, and another order would have others.", "The values leave out spin–orbit coupling.", "The remaining notes are on the crystal's structure and ground state.", "Nearly all the compounds of Cm from which the hull is built are copies of like elements' compounds, so a missing competing phase is likelier than usual.", "The gap in r²SCAN+rVV10 is typically 20 to 30% too narrow, by our tests.", "With spin–orbit coupling a gap in r²SCAN+rVV10 is usually too narrow, so it needn't be nearer the real one than the gap without.", "r²SCAN+rVV10 can choose the wrong magnetic order, or give one to a crystal that really has none."], "values": {"is_altermagnet": false, "largest_spin_moment_within_a_sphere_μB": 6.83}, "structure": {"cell": {"a": 4.394, "c": 21.098}, "sites": [["Li", "3a", 0, 0, 0], ["Cm", "3b", 0, 0, 0.5], ["Te", "6c", 0, 0, 0.253]], "relaxed_in": "r²SCAN+rVV10", "starting_structure": "a guess, made by putting other elements into another crystal's structure, with its cell estimated from like compounds, by learned potentials and a fit to DFT's volumes"}, "ground_state": {"method": "r²SCAN+rVV10", "program": "dft", "energy_above_hull_meV_per_atom": 0, "magnetic_order": "antiferromagnetic"}, "notes_on_the_results": {"notes": ["In the calculated order, spins are opposed in 2/3 of the Cm–Cm pairs at 4.39 Å. The real crystal's pattern can be another.", "It isn't an altermagnet, since a translation takes one spin's atoms to the other's, which makes the two spins' bands the same at every k-point. None of the orders that were searched is one."]}}